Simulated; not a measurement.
{"material": "I4/mmm SrO₂(001) on I4/mmm Sr₂TiO₄(001)", "family": "junctions of semiconductors and insulators", "design": {"substrate": "Sr2TiO4", "film": "SrO2", "fit": 1}, "method": "One abrupt interface between two stoichiometric slabs in vacuum, at 0 K, with the film strained to the substrate. Indices are on the axes of each space group's standard setting. Each crystal was relaxed beforehand in r²SCAN+rVV10 in VASP. The learned potential PET-MAD ranked its faces and endings, and with D3 chose the arrangement, and but for magnetic metals and some other magnets set the film's thinning and inner displacements and each slab's far face, which DFT holds as they are. r²SCAN+rVV10 in our DFT code (PAW, 480 eV, dipole correction) relaxed up to 6 Å on each side of the interface, and the same atoms of each slab alone, for up to three pairs of endings. The values are those of the pair with the highest work of separation less the cost of its two cuts, which is the potential's less what the bare slabs gain in DFT. Band edges are those of the unstrained bulk crystals in HSE06, plus any spin–orbit shift from r²SCAN in VASP, lined up by the atoms' potentials in each slab's middle, and followed to the interface along any field there.", "check_against_measurements": {"summary": "The valence offsets were compared with published measurements on 103 pairs, whatever face was measured, and the conduction offsets on 40, many of them derived from measured gaps. They were 0.91 and 0.93 eV off (root mean square). Half of the valence offsets were within 0.38 eV, but 19 missed by over 1 eV, and the worst by 3.9 eV. Sorted afterwards, those with a face that is said to be made neutral by a partly filled plane, or with a warning of a field, did no better than predicting no change, and those with a gap of over 6 eV were about 1.2 eV off. The work and the dipole are unchecked. About a fifth of the library was added after this comparison: most of its magnets, ordered alloys and semimetals, every crystal of over 24 atoms, and those with Pr, Nd or a noble gas.", "properties": {"valence offset": {"bar": "missed, with a mean error in a change of 0.92 eV, against a bar of 0.35 and 1.76 for predicting no change", "least_change_taken_as_resolved": "0.95 eV"}, "conduction offset": {"bar": "missed, with a mean error in a change of 0.70 eV, against a bar of 0.35 and 1.42 for predicting no change", "least_change_taken_as_resolved": "0.95 eV"}}}, "known_limit": "Our DFT code often warns that a k-mesh, which is shifted off Γ, lacks the crystal's symmetry. For 107 bulk crystals with that warning, the HSE06 gaps were within 0.1 eV of VASP's. Its effect on the slabs is untested.", "warnings": ["Nothing tests how far the two crystals would react in time, or whether this interface could be grown. Other faces, endings or oxygen contents can give very different values."], "substrate": {"formula": "Sr2TiO4", "space_group": "I4/mmm", "lattice_lengths_A": [3.881, 3.881, 12.579], "face": "(001)", "cells_in_the_ending": 1, "outer_planes_before_relaxing": "SrO, TiO₂ at 2.0 Å", "on_the_relaxed_bare_face": "each element's outermost atom lies at a depth of 0.0 Å for O, 0.2 Å for Sr and 1.9 Å for Ti", "hse06_gap_eV": 3.53, "r2scan_rvv10_gap_without_spin_orbit_coupling_eV": 2.43, "spin_orbit_coupling_included": true, "bare_ionisation_energy_eV": 4.86, "bare_electron_affinity_eV": 1.33}, "film": {"formula": "SrO2", "space_group": "I4/mmm", "lattice_lengths_A": [3.532, 3.532, 6.64], "face": "(001)", "cells_in_the_ending": 1, "outer_planes_before_relaxing": "O, Sr at 0.7 Å, O at 1.5 Å", "on_the_relaxed_bare_face": "each element's outermost atom lies at a depth of 0.0 Å for O and 0.8 Å for Sr", "note": "The lattice lengths are the unstrained crystal's, and the bare levels the strained film's.", "hse06_gap_eV": 4.7, "r2scan_rvv10_gap_without_spin_orbit_coupling_eV": 3.46, "spin_orbit_coupling_included": true, "bare_ionisation_energy_eV": 5.94, "bare_electron_affinity_eV": 1.24}, "fit": "5 cells of SrO₂(001) on 4 of Sr₂TiO₄(001), with [2-10] along [010], in 60.3 Å² and 174 atoms; the film is strained by −1.7% and −1.7% in the plane and +1.2% along its normal", "values": {"valence_offset_eV": -0.75, "conduction_offset_eV": 0.42, "work_of_separation_J_per_m2": 0.52, "shortest_distance_across_A": 2.57, "interface_dipole_eV": 0.33, "alignment": "straddling (type I), with the lower conduction edge in Sr₂TiO₄ and the higher valence edge in Sr₂TiO₄"}, "standard_errors": {}, "definitions": {"valence_offset_eV": "The film's valence edge less the substrate's.", "conduction_offset_eV": "The film's conduction edge less the substrate's.", "work_of_separation_J_per_m2": "The energy to part the interface into two relaxed slabs, with the film still strained.", "shortest_distance_across_A": "The shortest distance between an atom of the substrate and one of the film.", "interface_dipole_eV": "How far joining raises the film's levels against the substrate's, from where a common vacuum level puts them."}, "search": ["the learned potential PET-MAD, with D3's dispersion, relaxed 32 placings, and has a work of separation of 0.63 J/m² for this one", "Sr₂TiO₄ ends, before relaxing and in one cell of its face, in SrO, TiO₂ at 2.0 Å", "SrO₂ ends, before relaxing and in one cell of its face, in O, Sr at 0.7 Å, O at 1.5 Å"], "other_endings": [], "bonding": "shortest distance across 2.57 Å (Sr–O, the film's atom first); contacts within 1.17 times their covalent radii and 0.7 Å of both atoms' shortest: Sr–O 1.7 per nm² at 2.57 Å, O–Sr 6.6 per nm² at 2.77–2.81 Å", "structure": {"cell_A": [[7.763, 0.0, 0.0], [0.0, 7.763, 0.0], [0.0, 0.0, 50.4]], "symbols": "O Sr Ti O O Sr O O Sr Ti O O Sr O O Sr Ti O O Sr O O Sr Ti O O Sr O O Sr Ti O O Sr O O Sr Ti O O Sr O O Sr Ti O O Sr O O Sr Ti O O Sr O O Sr Ti O O Sr O O Sr Ti O O Sr O O Sr Ti O O Sr O O Sr Ti O O Sr O O Sr O O Sr O O Sr O O Sr O O Sr O O Sr O O Sr O O Sr O O Sr O O Sr O O Sr O O Sr O O Sr O O Sr O O Sr O O Sr O O Sr O O Sr O O Sr O O Sr O O Sr O O Sr O O Sr O O Sr O O Sr O O Sr O O Sr O O Sr O O Sr O O Sr O", "substrate_atoms": 84, "positions_from_the_learned_potential_A": [[7.76, 7.76, 6.53], [1.95, 1.95, 6.7], [0.0, 0.0, 8.47], [1.94, 0.0, 8.49], [7.76, 1.94, 8.48], [1.94, 1.94, 10.33], [7.76, 0.0, 10.49], [1.94, 1.94, 12.8], [0.0, 0.0, 12.96], [1.94, 1.94, 14.79], [0.0, 1.94, 14.79], [1.94, 0.0, 14.79], [0.0, 0.0, 16.62], [1.94, 1.94, 16.78], [7.76, 0.01, 19.1], [1.95, 1.95, 19.26], [7.76, 7.75, 21.09], [1.93, 0.01, 21.1], [7.75, 1.93, 21.11], [1.87, 1.98, 22.92], [3.88, 3.87, 22.99], [7.76, 3.88, 6.53], [1.95, 5.83, 6.7], [0.0, 3.89, 8.47], [1.94, 3.88, 8.49], [7.76, 5.82, 8.48], [1.94, 5.82, 10.33], [7.76, 3.88, 10.49], [1.94, 5.82, 12.8], [0.0, 3.88, 12.96], [1.94, 5.82, 14.79], [0.0, 5.82, 14.79], [1.94, 3.88, 14.79], [0.0, 3.88, 16.62], [1.94, 5.82, 16.78], [0.01, 3.87, 19.07], [1.96, 5.8, 19.26], [7.76, 3.88, 21.12], [1.95, 3.86, 21.05], [0.01, 5.83, 21.08], [1.98, 5.88, 22.92], [3.88, 0.01, 23.0], [3.87, 7.76, 6.53], [5.83, 1.95, 6.7], [3.88, 0.0, 8.47], [5.82, 0.0, 8.49], [3.88, 1.94, 8.48], [5.82, 1.94, 10.33], [3.88, 0.0, 10.49], [5.82, 1.94, 12.8], [3.88, 0.0, 12.96], [5.82, 1.94, 14.79], [3.88, 1.94, 14.79], [5.82, 0.0, 14.79], [3.88, 0.0, 16.62], [5.82, 1.94, 16.78], [3.88, 7.75, 19.07], [5.81, 1.96, 19.26], [3.88, 7.76, 21.11], [5.83, 7.75, 21.1], [3.9, 1.94, 21.06], [5.77, 1.85, 22.92], [0.04, 3.91, 23.0], [3.87, 3.88, 6.53], [5.83, 5.83, 6.7], [3.88, 3.89, 8.47], [5.82, 3.88, 8.49], [3.88, 5.82, 8.48], [5.82, 5.82, 10.33], [3.88, 3.88, 10.49], [5.82, 5.82, 12.8], [3.88, 3.88, 12.96], [5.82, 5.82, 14.79], [3.88, 5.82, 14.79], [5.82, 3.88, 14.79], [3.88, 3.88, 16.62], [5.82, 5.82, 16.78], [3.9, 3.89, 19.05], [5.8, 5.8, 19.26], [3.88, 3.87, 21.13], [5.83, 3.89, 21.08], [3.87, 5.82, 21.07], [5.89, 5.78, 22.92], [7.75, 7.75, 23.12], [6.15, 3.06, 43.87], [6.93, 5.39, 43.07], [6.15, 3.06, 42.36], [6.93, 5.4, 40.48], [7.71, 7.73, 39.73], [6.93, 5.4, 38.99], [7.71, 7.73, 37.13], [6.93, 5.4, 36.38], [7.71, 7.73, 35.63], [6.93, 5.4, 33.77], [7.71, 7.73, 33.02], [6.93, 5.4, 32.27], [7.71, 7.73, 30.41], [6.93, 5.42, 29.69], [7.7, 7.73, 28.9], [6.91, 5.48, 26.95], [7.71, 7.72, 25.9], [6.85, 5.36, 25.44], [7.71, 7.72, 43.87], [0.72, 2.29, 43.07], [7.71, 7.72, 42.36], [0.72, 2.3, 40.48], [1.5, 4.62, 39.73], [0.72, 2.29, 38.99], [1.5, 4.62, 37.13], [0.72, 2.29, 36.38], [1.5, 4.62, 35.63], [0.72, 2.29, 33.77], [1.5, 4.62, 33.02], [0.72, 2.29, 32.27], [1.5, 4.62, 30.41], [0.72, 2.27, 29.69], [1.47, 4.61, 28.91], [0.74, 2.2, 26.95], [1.48, 4.58, 26.43], [0.79, 2.32, 25.44], [3.05, 1.51, 43.87], [3.83, 3.84, 43.07], [3.05, 1.51, 42.36], [3.82, 3.85, 40.48], [4.6, 6.18, 39.73], [3.83, 3.85, 38.99], [4.6, 6.17, 37.13], [3.83, 3.85, 36.38], [4.6, 6.17, 35.63], [3.83, 3.85, 33.77], [4.6, 6.18, 33.02], [3.83, 3.85, 32.27], [4.6, 6.17, 30.41], [3.82, 3.85, 29.71], [4.58, 6.2, 28.91], [3.82, 3.84, 27.15], [4.56, 6.18, 26.43], [3.82, 3.83, 25.62], [4.6, 6.17, 43.87], [5.38, 0.73, 43.07], [4.6, 6.17, 42.36], [5.37, 0.75, 40.48], [6.15, 3.07, 39.73], [5.38, 0.74, 38.99], [6.15, 3.07, 37.13], [5.38, 0.74, 36.38], [6.15, 3.07, 35.63], [5.38, 0.74, 33.77], [6.16, 3.07, 33.02], [5.38, 0.74, 32.27], [6.15, 3.07, 30.41], [5.4, 0.74, 29.69], [6.17, 3.09, 28.91], [5.47, 0.75, 26.95], [6.17, 3.11, 26.44], [5.35, 0.81, 25.44], [1.5, 4.61, 43.87], [2.27, 6.94, 43.07], [1.5, 4.62, 42.36], [2.27, 6.96, 40.48], [3.05, 1.52, 39.73], [2.27, 6.95, 38.99], [3.05, 1.52, 37.13], [2.27, 6.95, 36.38], [3.05, 1.52, 35.63], [2.27, 6.95, 33.77], [3.05, 1.52, 33.02], [2.27, 6.95, 32.27], [3.05, 1.52, 30.41], [2.25, 6.95, 29.69], [3.06, 1.5, 28.91], [2.19, 6.92, 26.95], [3.1, 1.5, 26.44], [2.31, 6.87, 25.44]], "relaxed_positions_A": [[7.76, 7.76, 6.53], [1.95, 1.95, 6.7], [0.0, 0.0, 8.47], [1.94, 0.0, 8.49], [7.76, 1.94, 8.48], [1.94, 1.94, 10.33], [7.76, 0.0, 10.49], [1.94, 1.94, 12.8], [0.0, 0.0, 12.96], [1.94, 1.94, 14.79], [0.0, 1.94, 14.79], [1.94, 0.0, 14.79], [0.0, 0.0, 16.62], [1.94, 1.94, 16.78], [7.76, 0.01, 19.11], [1.96, 1.96, 19.24], [7.76, 7.76, 21.03], [1.92, 0.01, 21.1], [7.75, 1.93, 21.11], [1.86, 1.97, 22.89], [3.88, 3.88, 23.01], [7.76, 3.88, 6.53], [1.95, 5.83, 6.7], [0.0, 3.89, 8.47], [1.94, 3.88, 8.49], [7.76, 5.82, 8.48], [1.94, 5.82, 10.33], [7.76, 3.88, 10.49], [1.94, 5.82, 12.8], [0.0, 3.88, 12.96], [1.94, 5.82, 14.79], [0.0, 5.82, 14.79], [1.94, 3.88, 14.79], [0.0, 3.88, 16.62], [1.94, 5.82, 16.78], [0.0, 3.88, 19.08], [1.96, 5.79, 19.24], [7.76, 3.88, 21.1], [1.94, 3.87, 21.06], [0.01, 5.84, 21.09], [1.97, 5.89, 22.89], [3.88, 0.01, 23.01], [3.87, 7.76, 6.53], [5.83, 1.95, 6.7], [3.88, 0.0, 8.47], [5.82, 0.0, 8.49], [3.88, 1.94, 8.48], [5.82, 1.94, 10.33], [3.88, 0.0, 10.49], [5.82, 1.94, 12.8], [3.88, 0.0, 12.96], [5.82, 1.94, 14.79], [3.88, 1.94, 14.79], [5.82, 0.0, 14.79], [3.88, 0.0, 16.62], [5.82, 1.94, 16.78], [3.88, 7.76, 19.08], [5.8, 1.97, 19.24], [3.88, 7.76, 21.1], [5.83, 7.75, 21.1], [3.89, 1.94, 21.07], [5.78, 1.86, 22.89], [0.03, 3.9, 23.02], [3.87, 3.88, 6.53], [5.83, 5.83, 6.7], [3.88, 3.89, 8.47], [5.82, 3.88, 8.49], [3.88, 5.82, 8.48], [5.82, 5.82, 10.33], [3.88, 3.88, 10.49], [5.82, 5.82, 12.8], [3.88, 3.88, 12.96], [5.82, 5.82, 14.79], [3.88, 5.82, 14.79], [5.82, 3.88, 14.79], [3.88, 3.88, 16.62], [5.82, 5.82, 16.78], [3.89, 3.88, 19.06], [5.79, 5.8, 19.24], [3.88, 3.88, 21.12], [5.83, 3.89, 21.08], [3.87, 5.82, 21.07], [5.9, 5.79, 22.89], [7.75, 7.75, 23.19], [6.15, 3.06, 43.84], [6.93, 5.39, 43.04], [6.16, 3.06, 42.33], [6.93, 5.4, 40.46], [7.71, 7.73, 39.7], [6.93, 5.4, 38.97], [7.71, 7.73, 37.11], [6.93, 5.4, 36.36], [7.71, 7.73, 35.6], [6.93, 5.4, 33.74], [7.71, 7.73, 32.99], [6.93, 5.4, 32.24], [7.71, 7.73, 30.38], [6.93, 5.42, 29.63], [7.71, 7.73, 28.89], [6.91, 5.49, 26.95], [7.72, 7.73, 25.75], [6.86, 5.35, 25.45], [7.71, 7.72, 43.84], [0.72, 2.29, 43.04], [7.71, 7.72, 42.33], [0.72, 2.3, 40.46], [1.5, 4.62, 39.7], [0.72, 2.29, 38.97], [1.5, 4.62, 37.11], [0.72, 2.29, 36.36], [1.5, 4.62, 35.6], [0.72, 2.29, 33.74], [1.5, 4.62, 32.99], [0.72, 2.29, 32.24], [1.5, 4.62, 30.38], [0.72, 2.27, 29.63], [1.47, 4.61, 28.9], [0.75, 2.21, 26.95], [1.48, 4.59, 26.38], [0.79, 2.34, 25.45], [3.05, 1.51, 43.84], [3.83, 3.84, 43.04], [3.05, 1.51, 42.33], [3.82, 3.85, 40.46], [4.6, 6.18, 39.7], [3.83, 3.85, 38.97], [4.6, 6.17, 37.11], [3.83, 3.85, 36.36], [4.6, 6.17, 35.6], [3.83, 3.85, 33.74], [4.6, 6.17, 32.99], [3.83, 3.85, 32.24], [4.6, 6.17, 30.38], [3.83, 3.85, 29.65], [4.59, 6.2, 28.9], [3.82, 3.84, 27.14], [4.57, 6.19, 26.39], [3.83, 3.84, 25.63], [4.6, 6.17, 43.84], [5.38, 0.73, 43.04], [4.6, 6.17, 42.33], [5.38, 0.74, 40.46], [6.15, 3.07, 39.7], [5.38, 0.74, 38.97], [6.16, 3.07, 37.11], [5.38, 0.74, 36.36], [6.16, 3.07, 35.6], [5.38, 0.74, 33.74], [6.16, 3.07, 32.99], [5.38, 0.74, 32.24], [6.16, 3.07, 30.38], [5.4, 0.74, 29.63], [6.18, 3.09, 28.9], [5.48, 0.76, 26.96], [6.17, 3.1, 26.41], [5.34, 0.81, 25.46], [1.5, 4.61, 43.84], [2.27, 6.94, 43.04], [1.5, 4.61, 42.33], [2.27, 6.95, 40.46], [3.05, 1.52, 39.7], [2.28, 6.95, 38.97], [3.05, 1.52, 37.11], [2.28, 6.95, 36.36], [3.05, 1.52, 35.6], [2.28, 6.95, 33.74], [3.05, 1.52, 32.99], [2.28, 6.95, 32.24], [3.05, 1.52, 30.38], [2.25, 6.95, 29.63], [3.07, 1.49, 28.9], [2.19, 6.92, 26.95], [3.09, 1.5, 26.4], [2.33, 6.88, 25.45]], "largest_force_eV_per_A": 0.053}, "run_times": ["structure search with the learned potential PET-MAD and D3 (174 atoms): 316 s on 16 vCPUs (AMD EPYC).", "r²SCAN+rVV10 potentials and edges of a bulk crystal in our DFT code, 2 runs (3 to 7 atoms): 4 to 7 s each on 16 vCPUs (AMD EPYC, Intel Xeon).", "HSE06 band edges of a bulk crystal in our DFT code, 2 runs (3 to 7 atoms): 5 to 8 s each on 16 vCPUs (AMD EPYC, Intel Xeon).", "r²SCAN+rVV10 relaxation of a slab in our DFT code, 3 runs (84 to 174 atoms): 45 to 829 s each on 16 vCPUs (AMD EPYC, Intel Xeon).", "r²SCAN+rVV10 single point of a slab in our DFT code, 3 runs (84 to 174 atoms): 49 to 447 s each on 16 vCPUs (AMD EPYC, Intel Xeon)."]}